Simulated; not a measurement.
{"material": "I4/m Ti₅Te₄(100) on I-43d Sc₄C₃(110)", "family": "metals on semiconductors and insulators", "design": {"substrate": "Sc4C3", "film": "Ti5Te4", "fit": 1}, "method": "One abrupt interface between two stoichiometric slabs in vacuum, at 0 K, with the film strained to the substrate. Indices are on the axes of each space group's standard setting. Each crystal was relaxed beforehand in r²SCAN+rVV10 in VASP. The learned potential PET-MAD ranked its faces and endings, and with D3 chose the arrangement, and but for magnetic metals and some other magnets set the film's thinning and inner displacements and each slab's far face, which DFT holds as they are. r²SCAN+rVV10 in our DFT code (PAW, 480 eV, dipole correction) relaxed up to 6 Å on each side of the interface, and the same atoms of each slab alone, for up to three pairs of endings. The values are those of the pair with the highest work of separation less the cost of its two cuts, which is the potential's. That pair's bare substrate is then looked up in a table, made once beforehand, of the slabs that this library's calculations relaxed for the same cut of that face. The lowest in the same cell and on the same k-mesh is taken, unless one on another mesh, or in a smaller cell that tiles this one, is clearly lower. Any with more paired anions is passed over. The table's slab is run as it stands, in this cell and on this k-mesh, and here it's 0.26 J/m² lower than the search's own. So the work of separation, the substrate's bare levels and the dipole are that slab's. The bare film is the search's own, and may not be its lowest. The field that carries the joined cell's band edges to the interface is still fitted with the search's own slab. Band edges are those of the unstrained bulk crystals in HSE06, plus any spin–orbit shift, lined up by the atoms' potentials in each slab's middle, and followed to the interface along any field there.", "check_against_measurements": {"summary": "The barriers were compared with published measurements on 249 pairs, whatever face was measured and with a pair's two barriers related by its measured gap, and were 0.45 eV off for electrons and 0.53 for holes (root mean square), with the largest misses on wide gaps. Their differences between two substrates under one metal beat predicting none, though for electrons only narrowly without the gaps of over 5 eV, but those between two metals on one substrate didn't: they were 0.44 eV off against 0.38, though 70% of those measured at 0.2 eV or more had the right sign. The works were compared with those of 62 pairs, mostly from liquid drops on ceramics or glass and then raised by 28% (the median by which the solid metals' calculated surface energies exceed their liquids' measured surface tensions), and were 0.76 J/m² too high on average, most of all on nitrides, SiC and diamond, and their differences were worse than predicting none (1.04 against 0.54 J/m²). The dipole is unchecked. Where two metals' barriers were calculated to differ by 0.65 eV or more, the measured difference was typically a third of that, so a ranking of metals is the calculation's, and may not hold in real contacts. The 25 electron barriers that were calculated at 0.6 eV or less, with 1.5 eV or more for holes, were 0.5 eV too low on average. About a fifth of the library was added after this comparison: most of its magnets, ordered alloys and semimetals, every crystal of over 24 atoms, and those with Pr, Nd or a noble gas. Eleven electron barriers with those metals, seven of them Cr's, were then 0.77 eV off, or 0.43 without Cr on BN, which was 2.2 eV too low. Three more were stopped unfinished.", "properties": {"electron barrier": {"bar": "missed, with an error in a change of substrate of 0.63 eV, against a bar of 0.40 and 1.31 for predicting no change", "least_change_taken_as_resolved": "0.65 eV"}, "hole barrier": {"bar": "missed, with an error in a change of substrate of 0.80 eV, against a bar of 0.40 and 1.71 for predicting no change", "least_change_taken_as_resolved": "0.8 eV"}}, "failed": {"a barrier's change between two metals on one substrate": "an error of 0.44 eV, against a bar of 0.40 and 0.38 for predicting no change", "work of separation": "an error in a change of 1.04 J/m², against a bar of 0.45 and 0.54 for predicting no change"}}, "known_limit": "Against measurements of liquid metals on crystals with a gap, this method's works of separation did worse than predicting no change. They are those of ideal, clean faces, and can be many times the measured ones, above all on diamond, SiC and nitrides.", "warnings": ["Nothing tests how far the two crystals would react in time, or whether this interface could be grown. Other faces, endings or oxygen contents can give very different values."], "caution": "Some of these results are doubtful; see the notes after them.", "substrate": {"formula": "Sc4C3", "space_group": "I-43d", "lattice_lengths_A": [7.194, 7.194, 7.194], "face": "(110)", "cells_in_the_ending": 1, "outer_planes_before_relaxing": "Sc, ScC at 0.6 Å, C at 1.3 Å, ScC at 2.0 Å (the cut goes through a plane of Sc₂, and leaves it partly filled, with Sc)", "on_the_relaxed_bare_face": "each element's outermost atom lies at a depth of 0.0 Å for Sc and 1.3 Å for C", "hse06_gap_eV": 0.97, "r2scan_rvv10_gap_without_spin_orbit_coupling_eV": 0.53, "spin_orbit_coupling_included": false, "bare_ionisation_energy_eV": 3.27, "bare_electron_affinity_eV": 2.31}, "film": {"formula": "Ti5Te4", "space_group": "I4/m", "lattice_lengths_A": [10.152, 10.152, 3.738], "face": "(100)", "cells_in_the_ending": 1, "outer_planes_before_relaxing": "Te, Ti at 0.9 Å, Ti at 1.6 Å, Te at 2.2 Å", "on_the_relaxed_bare_face": "each element's outermost atom lies at a depth of 0.0 Å for Te and 1.2 Å for Ti", "note": "The lattice lengths are the unstrained crystal's, and the bare levels the strained film's.", "bare_work_function_eV": 3.68}, "fit": "2 cells of Ti₅Te₄(100) on 2 of Sc₄C₃(110), with [001] along [001], in 73.2 Å² and 180 atoms; the film is strained by +0.2% and −3.8% in the plane and +1.4% along its normal", "values": {"electron_barrier_eV": 0.85, "hole_barrier_eV": 0.11, "work_of_separation_J_per_m2": 1.37, "shortest_distance_across_A": 1.9, "interface_dipole_eV": 0.52}, "standard_errors": {"electron_barrier_eV": 0.2, "hole_barrier_eV": 0.2, "interface_dipole_eV": 0.2}, "definitions": {"electron_barrier_eV": "The substrate's conduction edge less the Fermi level.", "hole_barrier_eV": "The Fermi level less the substrate's valence edge.", "work_of_separation_J_per_m2": "The energy to part the interface into two relaxed slabs, with the film still strained.", "shortest_distance_across_A": "The shortest distance between an atom of the substrate and one of the film.", "interface_dipole_eV": "How far joining raises the film's levels against the substrate's, from where a common vacuum level puts them.", "standard_errors": "Rough allowances for tied endings, a field in a slab, charge in r²SCAN's bands or a semimetal's gap on the k-mesh. They aren't statistical, and leave out the method's own error."}, "search": ["the learned potential PET-MAD, with D3's dispersion, relaxed 32 placings of 2 pairs of endings, and has a work of separation of 1.77 J/m² for this one, against its own bare slabs", "Sc₄C₃ ends, before relaxing and in one cell of its face, in Sc, ScC at 0.6 Å, C at 1.3 Å, ScC at 2.0 Å (the cut goes through a plane of Sc₂, and leaves it partly filled, with Sc)", "Ti₅Te₄ ends, before relaxing and in one cell of its face, in Te, Ti at 0.9 Å, Ti at 1.6 Å, Te at 2.2 Å"], "other_endings": ["with Sc₄C₃ ending in Sc, Sc at 0.5 Å, C at 1.1 Å, C at 1.8 Å (the cut goes through a plane of Sc₂, and leaves it partly filled, with Sc), the search's own cells rank 0.54 J/m² behind in the same DFT, and that pair was taken no further"], "bonding": "shortest distance across 1.90 Å (Ti–C, the film's atom first); contacts within 1.17 times their covalent radii and 0.7 Å of both atoms' shortest: Ti–C 2.7 per nm² at 1.90–2.09 Å, Te–Sc 12.3 per nm² at 2.81–3.46 Å, Ti–Sc 2.7 per nm² at 3.21–3.36 Å", "structure": {"cell_A": [[4.153, 5.874, 0.0], [-8.307, 5.874, 0.0], [0.0, 0.0, 53.76]], "symbols": "Sc Sc C C C Sc Sc Sc Sc C C C Sc Sc Sc Sc C C C Sc Sc Sc Sc C C C Sc Sc Sc Sc C C C Sc Sc Sc Sc C C C Sc Sc Sc Sc C C C Sc Sc Sc Sc C C C Sc Sc Sc Sc C C C Sc Sc Sc Sc C C C Sc Sc Sc Sc C C C Sc Sc Sc Sc C C C Sc Sc Sc Sc C C C Sc Sc Sc Sc C C C Sc Sc Sc Sc C C C Sc Sc Sc Sc C C C Sc Sc Sc Sc C C C Sc Sc Sc Sc C C C Sc Sc Te Ti Ti Te Ti Te Ti Ti Te Te Ti Ti Te Ti Te Ti Ti Te Te Ti Ti Te Ti Te Ti Ti Te Te Ti Ti Te Ti Te Ti Ti Te Te Ti Ti Te Ti Te Ti Ti Te Te Ti Ti Te Ti Te Ti Ti Te", "substrate_atoms": 126, "positions_from_the_learned_potential_A": [[-4.92, 8.91, 7.35], [0.65, 5.03, 7.71], [-0.82, 3.44, 7.83], [-5.89, 7.15, 8.49], [2.55, 4.55, 8.88], [-8.1, 6.02, 9.13], [-3.68, 8.94, 9.82], [1.41, 2.84, 9.72], [-4.97, 6.18, 10.27], [-0.6, 4.89, 10.6], [-0.56, 1.37, 10.91], [-5.71, 8.43, 11.65], [-4.96, 10.58, 11.82], [0.24, 3.84, 12.33], [-7.08, 6.74, 12.26], [-3.94, 7.64, 12.8], [1.56, 5.51, 12.93], [-1.56, 4.41, 13.56], [0.52, 1.84, 14.2], [2.29, 3.23, 14.33], [-5.82, 5.87, 14.84], [-2.7, 5.87, 14.84], [-0.83, 3.23, 15.35], [-4.67, 7.71, 15.47], [1.56, 4.41, 16.11], [-1.56, 5.51, 16.74], [1.25, 1.76, 16.87], [-3.94, 6.75, 17.38], [-4.98, 9.69, 17.38], [0.21, 4.7, 17.89], [-0.52, 2.57, 18.02], [-5.71, 7.34, 18.65], [2.6, 4.77, 19.29], [0.21, 0.29, 19.41], [-3.74, 8.81, 19.92], [1.45, 2.94, 19.92], [-4.98, 6.17, 20.43], [-0.52, 4.77, 20.56], [-0.52, 1.47, 21.19], [-5.71, 8.44, 21.83], [3.32, 4.7, 21.96], [0.21, 3.82, 22.47], [-7.06, 6.75, 22.47], [-3.94, 7.64, 22.98], [1.56, 5.51, 23.1], [-1.56, 4.41, 23.74], [0.52, 1.84, 24.37], [-5.87, 9.25, 24.34], [-5.76, 5.67, 24.99], [-2.65, 5.89, 25.09], [-0.99, 3.14, 25.5], [-4.71, 7.63, 25.47], [1.94, 4.49, 26.39], [-1.05, 5.5, 26.97], [-6.79, 7.84, 26.43], [-4.24, 6.68, 27.54], [-4.71, 9.82, 27.86], [0.39, 4.06, 27.99], [-0.5, 2.18, 27.43], [-5.81, 8.08, 29.03], [-3.48, 10.48, 29.73], [-7.55, 6.62, 28.72], [-3.69, 8.22, 29.96], [-2.84, 3.03, 7.35], [-5.58, 5.03, 7.71], [-2.89, 9.32, 7.83], [0.34, 7.15, 8.49], [-3.68, 4.55, 8.88], [-1.87, 6.02, 9.13], [-1.6, 3.06, 9.82], [-0.66, 8.72, 9.72], [1.26, 6.18, 10.27], [-6.83, 4.89, 10.6], [-2.64, 7.24, 10.91], [0.52, 8.43, 11.65], [-2.89, 4.7, 11.82], [-1.84, 9.71, 12.33], [-0.85, 6.74, 12.26], [-1.87, 1.76, 12.8], [-4.67, 5.51, 12.93], [-3.63, 10.28, 13.56], [-1.56, 7.71, 14.2], [-3.94, 3.23, 14.33], [0.41, 5.87, 14.84], [3.53, 5.87, 14.84], [-2.91, 9.11, 15.35], [-2.6, 1.84, 15.47], [-4.67, 4.41, 16.11], [-3.63, 11.38, 16.74], [-0.83, 7.64, 16.87], [2.29, 6.75, 17.38], [-2.91, 3.82, 17.38], [-6.02, 4.7, 17.89], [-2.6, 8.44, 18.02], [0.52, 7.34, 18.65], [-3.63, 4.77, 19.29], [-1.87, 6.17, 19.41], [-1.66, 2.94, 19.92], [-0.63, 8.81, 19.92], [1.25, 6.17, 20.43], [-2.6, 10.65, 20.56], [-2.6, 7.34, 21.19], [-3.63, 2.57, 21.83], [-2.91, 4.7, 21.96], [-1.87, 9.69, 22.47], [-0.83, 6.75, 22.47], [-1.87, 1.76, 22.98], [-4.67, 5.51, 23.1], [-3.63, 10.28, 23.74], [-1.56, 7.71, 24.37], [-3.88, 3.28, 24.4], [0.48, 5.72, 25.06], [3.61, 5.96, 25.29], [-3.03, 9.05, 25.53], [1.43, 7.64, 25.6], [-4.31, 4.5, 26.26], [-7.19, 5.48, 26.84], [-0.72, 7.82, 26.65], [1.83, 6.92, 27.7], [-2.74, 4.02, 27.72], [-5.83, 4.2, 28.21], [-2.75, 8.25, 27.82], [0.14, 8.35, 28.77], [-3.36, 5.55, 29.37], [-1.44, 6.57, 29.01], [-3.73, 3.82, 30.52], [-0.02, 1.61, 46.41], [-0.39, 4.07, 45.2], [-6.41, 8.33, 44.6], [-2.9, 3.64, 44.12], [-0.54, 1.98, 43.45], [-6.44, 6.14, 42.91], [-1.09, 4.57, 42.2], [1.58, 2.68, 41.54], [-3.17, 6.04, 41.18], [-1.02, 2.31, 40.6], [-5.73, 5.65, 40.28], [-3.12, 3.81, 39.6], [-5.99, 8.03, 38.92], [-3.65, 6.38, 38.33], [-1.31, 4.73, 37.74], [-6.26, 6.01, 37.06], [-1.57, 7.11, 36.38], [-0.07, 1.64, 36.11], [-4.13, 6.71, 35.49], [-0.58, 4.18, 35.11], [-6.25, 8.16, 34.51], [-2.93, 3.68, 33.68], [-0.44, 1.98, 33.3], [-6.39, 6.19, 32.54], [-0.84, 4.51, 32.08], [1.76, 2.66, 30.93], [-0.94, 2.29, 30.5], [2.05, 4.54, 46.41], [1.69, 7.01, 45.2], [-4.33, 11.26, 44.6], [-0.82, 6.58, 44.12], [1.54, 4.91, 43.45], [-4.37, 9.08, 42.91], [0.98, 7.51, 42.2], [3.66, 5.61, 41.54], [-1.09, 8.98, 41.18], [1.06, 5.25, 40.6], [-3.65, 8.58, 40.28], [-1.04, 6.75, 39.6], [-3.91, 10.96, 38.92], [-1.57, 9.32, 38.33], [0.76, 7.67, 37.74], [-4.18, 8.95, 37.06], [-3.65, 4.18, 36.38], [2.02, 4.58, 36.06], [-2.05, 9.66, 35.47], [1.53, 7.17, 35.11], [-4.12, 11.18, 34.47], [-0.86, 6.61, 33.79], [1.58, 4.82, 33.22], [-4.35, 9.0, 32.69], [1.21, 7.24, 32.19], [-4.47, 11.27, 31.16], [1.17, 5.29, 30.37]], "relaxed_positions_A": [[-4.92, 8.91, 7.35], [0.65, 5.03, 7.71], [-0.82, 3.44, 7.83], [-5.89, 7.15, 8.49], [2.55, 4.55, 8.88], [-8.1, 6.02, 9.13], [-3.68, 8.94, 9.82], [1.41, 2.84, 9.72], [-4.97, 6.18, 10.27], [-0.6, 4.89, 10.6], [-0.56, 1.37, 10.91], [-5.71, 8.43, 11.65], [-4.96, 10.58, 11.82], [0.24, 3.84, 12.33], [-7.08, 6.74, 12.26], [-3.94, 7.64, 12.8], [1.56, 5.51, 12.93], [-1.56, 4.41, 13.56], [0.52, 1.84, 14.2], [2.29, 3.23, 14.33], [-5.82, 5.87, 14.84], [-2.7, 5.87, 14.84], [-0.83, 3.23, 15.35], [-4.67, 7.71, 15.47], [1.56, 4.41, 16.11], [-1.56, 5.51, 16.74], [1.25, 1.76, 16.87], [-3.94, 6.75, 17.38], [-4.98, 9.69, 17.38], [0.21, 4.7, 17.89], [-0.52, 2.57, 18.02], [-5.71, 7.34, 18.65], [2.6, 4.77, 19.29], [0.21, 0.29, 19.41], [-3.74, 8.81, 19.92], [1.45, 2.94, 19.92], [-4.98, 6.17, 20.43], [-0.52, 4.77, 20.56], [-0.52, 1.47, 21.19], [-5.71, 8.44, 21.83], [3.32, 4.7, 21.96], [0.21, 3.82, 22.47], [-7.06, 6.75, 22.47], [-3.94, 7.64, 22.98], [1.56, 5.51, 23.1], [-1.56, 4.41, 23.74], [0.52, 1.84, 24.37], [-5.87, 9.25, 24.34], [-5.76, 5.69, 25.01], [-2.64, 5.9, 25.09], [-0.98, 3.12, 25.48], [-4.7, 7.63, 25.46], [1.95, 4.48, 26.41], [-1.03, 5.53, 26.97], [-6.79, 7.86, 26.45], [-4.27, 6.69, 27.54], [-4.68, 9.82, 27.88], [0.39, 4.08, 28.01], [-0.5, 2.23, 27.46], [-5.8, 8.06, 29.05], [-3.49, 10.48, 29.74], [-7.55, 6.65, 28.74], [-3.71, 8.16, 29.98], [-2.84, 3.03, 7.35], [-5.58, 5.03, 7.71], [-2.89, 9.32, 7.83], [0.34, 7.15, 8.49], [-3.68, 4.55, 8.88], [-1.87, 6.02, 9.13], [-1.6, 3.06, 9.82], [-0.66, 8.72, 9.72], [1.26, 6.18, 10.27], [-6.83, 4.89, 10.6], [-2.64, 7.24, 10.91], [0.52, 8.43, 11.65], [-2.89, 4.7, 11.82], [-1.84, 9.71, 12.33], [-0.85, 6.74, 12.26], [-1.87, 1.76, 12.8], [-4.67, 5.51, 12.93], [-3.63, 10.28, 13.56], [-1.56, 7.71, 14.2], [-3.94, 3.23, 14.33], [0.41, 5.87, 14.84], [3.53, 5.87, 14.84], [-2.91, 9.11, 15.35], [-2.6, 1.84, 15.47], [-4.67, 4.41, 16.11], [-3.63, 11.38, 16.74], [-0.83, 7.64, 16.87], [2.29, 6.75, 17.38], [-2.91, 3.82, 17.38], [-6.02, 4.7, 17.89], [-2.6, 8.44, 18.02], [0.52, 7.34, 18.65], [-3.63, 4.77, 19.29], [-1.87, 6.17, 19.41], [-1.66, 2.94, 19.92], [-0.63, 8.81, 19.92], [1.25, 6.17, 20.43], [-2.6, 10.65, 20.56], [-2.6, 7.34, 21.19], [-3.63, 2.57, 21.83], [-2.91, 4.7, 21.96], [-1.87, 9.69, 22.47], [-0.83, 6.75, 22.47], [-1.87, 1.76, 22.98], [-4.67, 5.51, 23.1], [-3.63, 10.28, 23.74], [-1.56, 7.71, 24.37], [-3.87, 3.29, 24.38], [0.49, 5.73, 25.07], [3.61, 5.96, 25.32], [-3.04, 9.05, 25.54], [1.44, 7.64, 25.58], [-4.33, 4.48, 26.24], [-7.18, 5.5, 26.86], [-0.7, 7.85, 26.62], [1.83, 6.95, 27.72], [-2.75, 4.03, 27.68], [-5.8, 4.19, 28.27], [-2.74, 8.26, 27.83], [0.18, 8.36, 28.76], [-3.37, 5.55, 29.31], [-1.45, 6.59, 28.95], [-3.57, 3.81, 30.51], [-0.02, 1.58, 46.52], [-0.38, 4.04, 45.32], [-6.4, 8.3, 44.71], [-2.89, 3.62, 44.24], [-0.53, 1.95, 43.56], [-6.44, 6.12, 43.03], [-1.09, 4.54, 42.31], [1.59, 2.65, 41.65], [-3.16, 6.02, 41.3], [-1.01, 2.29, 40.72], [-5.72, 5.62, 40.39], [-3.11, 3.78, 39.71], [-5.98, 8.0, 39.04], [-3.64, 6.36, 38.44], [-1.31, 4.71, 37.85], [-6.25, 5.98, 37.17], [-1.56, 7.09, 36.49], [-0.04, 1.6, 36.21], [-4.13, 6.69, 35.59], [-0.58, 4.13, 35.24], [-6.23, 8.13, 34.6], [-2.92, 3.64, 33.77], [-0.41, 1.95, 33.38], [-6.4, 6.18, 32.58], [-0.77, 4.49, 32.23], [1.77, 2.65, 30.95], [-0.96, 2.25, 30.61], [2.06, 4.52, 46.52], [1.69, 6.98, 45.32], [-4.33, 11.24, 44.71], [-0.82, 6.56, 44.24], [1.55, 4.89, 43.56], [-4.36, 9.06, 43.03], [0.99, 7.48, 42.31], [3.67, 5.59, 41.65], [-1.09, 8.95, 41.3], [1.07, 5.22, 40.72], [-3.65, 8.56, 40.39], [-1.03, 6.72, 39.71], [-3.91, 10.94, 39.04], [-1.57, 9.29, 38.44], [0.77, 7.64, 37.85], [-4.17, 8.92, 37.17], [-3.64, 4.15, 36.49], [2.04, 4.55, 36.15], [-2.05, 9.64, 35.57], [1.56, 7.14, 35.22], [-4.11, 11.16, 34.54], [-0.83, 6.56, 33.95], [1.6, 4.76, 33.32], [-4.36, 8.97, 32.73], [1.24, 7.15, 32.36], [-4.49, 11.21, 31.18], [1.14, 5.29, 30.43]], "largest_force_eV_per_A": 0.046}, "notes_on_the_results": {"warnings": ["Alone, the slab of Sc₄C₃ has states deep in its gap, as a face that isn't fully reconstructed does. Its bare levels, the dipole and the work may therefore be far from a real surface's, and so may the line-up where the crystals hardly bond.", "The Fermi level has reached r²SCAN's own valence band, whose carriers hold it back, so the barriers are less sure. The edges are read just behind the relaxed atoms.", "The joined cell has rearranged, moving an atom of C in Sc₄C₃ by 2.2 Å, and another search could end elsewhere.", "Alone, the slab of Sc₄C₃ has rearranged, moving an atom of C by 2.7 Å. Its bare levels are that slab's, and the work is measured against it.", "The method joins the film to the table's slab again only where under 0.5 J/m² of work is left, so this joined cell is the search's own, and may not be the lowest. A lower one would have a higher work, and could have another line-up and dipole.", "The comparison with measurements had each search's own bare slabs and joined cell, so it doesn't test a work that is found this way."]}, "run_times": ["structure search with the learned potential PET-MAD and D3 (180 atoms): 287 s on 16 vCPUs (Intel Xeon).", "r²SCAN+rVV10 potentials and edges of a bulk crystal in our DFT code (14 atoms): 11 s on 16 vCPUs (Intel Xeon).", "HSE06 band edges of a bulk crystal in our DFT code (14 atoms): 14 s on 16 vCPUs (AMD EPYC).", "r²SCAN+rVV10 relaxation of a slab in our DFT code, 3 runs (54 to 180 atoms): 55 to 432 s each on 16 vCPUs (AMD EPYC).", "r²SCAN+rVV10 single point of a slab in our DFT code (180 atoms): 356 s on 60 vCPUs (AMD EPYC).", "r²SCAN+rVV10 single point of a slab in our DFT code, 2 runs (54 to 126 atoms): 102 to 198 s each on 16 vCPUs (AMD EPYC).", "r²SCAN+rVV10 relaxation of a slab in our DFT code, 2 runs (126 to 180 atoms): 495 to 2,190 s each on 16 vCPUs (AMD EPYC).", "r²SCAN+rVV10 single point of a slab in our DFT code (180 atoms): 1,329 s on 60 vCPUs (AMD EPYC).", "r²SCAN+rVV10 single point of a slab in our DFT code (126 atoms): 1,510 s on 16 vCPUs (AMD EPYC).", "r²SCAN+rVV10 single point of the table's slab in our DFT code (126 atoms): 1,120 s on 16 vCPUs (AMD EPYC).", "HSE06 band edges of Sc₄C₃, at listed points and over the zone, in our DFT code (14 atoms): 19 s on 16 vCPUs (Intel Xeon)."]}